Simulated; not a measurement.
{"formula": "La2Pt9In", "space_group": "Cmmm", "property": "plasma frequency and Fermi velocity", "method": {"name": "r²SCAN", "program": "The DFT code and BoltzTraP2 26.3.1", "known_error": "In our tests on 28 metals, its plasma frequencies missed the measured ones by 13% in the median and were mostly too high, most of all in the magnets Fe and FeSn, at 1.7 and 2.6 times the measured."}, "notes": ["BoltzTraP2 interpolated the bands from 436 irreducible k-points. The sums over the Fermi surface are at 300 K, without spin–orbit coupling. The plasma frequency is Drude's, unscreened. All electrons are taken to have one mean free path λ, which isn't calculated. Correlations that make electrons heavier are left out."], "values": {"plasma_frequency_eV": 3.42, "rms_fermi_velocity_1e5_m_per_s": 4.06, "resistivity_times_mean_free_path_1e-16_ohm_m2": 18.4, "lowest_plasma_frequency_eV": 3.03, "highest_plasma_frequency_eV": 3.59, "resistivity_times_mean_free_path_along_best_axis_1e-16_ohm_m2": 16.3, "resistivity_times_mean_free_path_along_worst_axis_1e-16_ohm_m2": 23.7}, "structure": {"cell": {"a": 5.463, "b": 9.4, "c": 8.937}, "sites": [["La", "4k", 0, 0, 0.2286], ["Pt", "2b", 0.5, 0, 0], ["Pt", "4e", 0.25, 0.25, 0], ["Pt", "4f", 0.25, 0.25, 0.5], ["Pt", "8n", 0, 0.328, 0.2501], ["In", "2c", 0.5, 0, 0.5]], "relaxed_in": "r²SCAN", "starting_structure": "a guess, made by putting other elements into a known structure and scaling its cell"}, "ground_state": {"method": "r²SCAN", "program": "dft", "energy_above_hull_meV_per_atom": 0, "magnetic_order": "none"}, "notes_on_the_results": {"notes": ["The plasma frequency is 3.59 eV along a, 3.59 along c and 3.03 along b, with a root mean square of 3.42. On their own k-mesh, these sums have 0.52 states per eV and atom at the Fermi level.", "The resistivity times λ is 16.3 × 10⁻¹⁶ Ω m² along c, 16.7 along a and 23.7 along b, with a harmonic mean of 18.4."]}, "run_times": {"this_property": ["r²SCAN single point with band energies, 5 runs (12 atoms, 180 k-points): from 13 s (bands at 172 k-points) to 28 s (bands at 320 k-points) on 16 vCPUs (AMD EPYC), summing to 97 s.", "BoltzTraP2, band interpolation and Boltzmann transport, 3 runs (12 atoms, 9 bands): from 3 s (70 irreducible k-points) to 6 s (436 irreducible k-points) on 4 vCPUs (AMD EPYC), summing to 13 s.", "Together these used 27 vCPU-minutes."]}}